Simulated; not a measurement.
{"reaction": "Co(CH2CHCH2)(CO)2 + N2O → CoO(CH2CHCH2)(CO)2 + N2", "what": "Oxidation in the gas: N2O gives its O to the metal.", "abbreviations": {"CH2CHCH2": "allyl"}, "about": "One reaction of two uncharged molecules in the gas. The first is a precursor for atomic layer or chemical vapour deposition, a fragment of one or the product of its earlier exchanges, and the other a co-reactant, etchant, by-product or radical that it may meet. Such reactions run where doses overlap, and are only analogues of those on a surface. The reaction was listed by rule, so the same pair may react faster in another way, and its molecules may never have been made. Each is taken as a monomer, though some, such as BH3 and many of Al's, dimerise. Formulas show which atoms are joined, and no multiple bonds.", "method": {"program": "PySCF 2.15.1, in Gaussian basis sets with density fitting. Elements beyond Kr have scalar-relativistic core potentials, and lighter ones no relativity.", "search": "The learned potential OrbMol-v2 searched each molecule's shapes, conformers and spins. It sought the path from random guesses with the bonds half made, and by drawing the free molecules together, and followed each saddle down on both sides. Isomers of one complex are taken to interconvert freely.", "structures": "The lowest few forms of each molecule and the lowest path's saddles were relaxed in ωB97X-D3(BJ), in def2-TZVP with def2-SVP on C and H. So were that path's intermediates, and the reactants' complex and the deepest one where the potential binds them by over 34 kJ/mol, in one whole spin. That functional also gave the harmonic vibrations (by finite differences), the dipoles, the Mayer bond orders and the Hirshfeld charges, whose free atoms are spherical, spin-restricted Hartree–Fock ones. A structure that is marked as repeated is ωB97X-V's instead, as are its vibrations.", "energies": "Single points on those structures in def2-TZVPD, with no counterpoise correction. ωB97M-V is the main method, and each molecule has the spin that is lowest in it. Open shells are unrestricted, and so is a singlet saddle, pair's complex or molecule with a partly filled d shell, where ωB97X-D3(BJ) finds that lower. Those states were tested for stability only in that functional, from which the others start. The d⁰ molecules of Cr, Ru and Os were tested too, unless a doubt says otherwise, but are taken as open shells only where all four functionals prefer that by 8 kJ/mol or more, since exact exchange favours it. Other singlet molecules are restricted and untested. r²SCAN has no exact exchange, and usually puts barriers too low. Spin–orbit coupling is left out, but for the levels of free O, OH and halogen atoms, which are from separate first-order PBE0 runs in our DFT code.", "CCSD(T)": "On restricted Hartree–Fock orbitals with a frozen core, in def2-TZVPP, plus MP2's change on going to def2-QZVPP. It isn't extrapolated to a complete basis. Transition metals' outer s and p shells, and the d shells of Ga to Br and In to I, are correlated in these valence bases with no counterpoise correction, which overbinds their saddles and complexes (by up to 26 kJ/mol, or 39%, in a few tests in MP2).", "thermal_terms": "Ideal gases at 1 bar, of rigid rotors with unscaled harmonic vibrations, each in one conformer. The entropy of modes under about 100 cm⁻¹ is damped by Grimme's formula. All the methods share these terms.", "rates": "Transition-state theory from the free reactants over each saddle, with Eckart's tunnelling. That is in series with their meeting, as hard spheres 5 Å across, and with the products' parting, by detailed balance with such a meeting (or for a single product, with its falling apart at kT/h). They're forward rates, in the limit of high pressure, with any complex in a steady state. An error of 10 kJ/mol changes one eightfold at 300 °C. The shared entropies' error can be tenfold too, and isn't in the spread."}, "known_errors": ["Against measurements on small molecules, ωB97M-V missed three of our five marks. Its reaction enthalpies are off by 7 kJ/mol on average (8%) in 27 cases with no transition metal, which passed, and by 20 (24%) in 14 with one, which missed. Its 16 rates of abstraction are off threefold on average, which passed. Its 12 other rates are off twentyfold, and their changes between like cases by 106%, which missed. The worst are its only two of transition metals: Ti(NMe2)4 with NH3 is ten million times too slow, for no known reason, and Fe(CO)4 with H2, which changes spin, 20,000 times too fast. Its 20 activation energies are off by 7 kJ/mol (42%), which missed. In that order CCSD(T), which lacks that Ti case, is off by 6%, 16%, elevenfold, eightfold and 21%. Four more cases have no calculated rate. Nearly all the rates are of silanes and germanes, and none is of Mo, W, Ru, Rh or Ir, nor of an exchange between centres, a silylation, an addition to an oxo or a transfer of O.", "In 47 random cases with a rate, most of them small, a separate search from other random starts gave one over ten times higher in 1 (2%), by 300,000 times, and over ten times lower in 2.", "DFT refines only the potential's lowest saddle for a stage, unless that fails. "], "molecules": {"Co(CH2CHCH2)(CO)2": {"spin": "singlet", "charges_e": ["Co -0.01"], "dipole_D": 2.02, "symmetry_number": 1}, "N2O": {"spin": "singlet", "reacting_bonds": ["N–O 1.18 Å, order 1.74"], "charges_e": ["N +0.22"], "dipole_D": 0.16, "symmetry_number": 1}, "CoO(CH2CHCH2)(CO)2": {"spin": "triplet", "other_spins_over_it_kJ_mol": {"singlet, as one determinant that mixes spins (⟨S²⟩ is 1.04 in ωB97M-V), so the pure spin's gap can be twice this": {"ωB97M-V": 25.2, "PW6B95-D3(BJ)": 28.6, "PBE0-D3(BJ)": 28.6, "r²SCAN-D4": 37.1}}, "reacting_bonds": ["Co–O 1.69 Å, order 1.39"], "charges_e": ["Co +0.09"], "dipole_D": 3.59, "symmetry_number": 1}, "N2": {"spin": "singlet", "dipole_D": 0.0, "symmetry_number": 2}}, "reaction_enthalpy_at_298_K_kJ_mol": {"ωB97M-V": -72.5, "PW6B95-D3(BJ)": -46.9, "PBE0-D3(BJ)": -29.6, "r²SCAN-D4": -42.4, "CCSD(T)": -74.5, "range": "44.9 kJ/mol, 84% of their mean size", "signs": "agree"}, "of_which_zero_point_kJ_mol": -11.4, "reaction_entropy_at_298_K_J_mol_K": 23.4, "ωB97M-V_reaction_free_energy_at_1_bar_kJ_mol": {"100 °C": -81.1, "200 °C": -83.4, "300 °C": -85.9, "400 °C": -88.5}, "paths": [{"whole_spin": "singlet", "tries": 552, "path": "The lowest found. A lower one may exist.", "stages": [{"repeated": "So it was repeated in ωB97X-V, which gave any structure and vibrations here. ", "imaginary_mode_cm-1": "641i", "enthalpy_over_the_free_reactants_at_298_K_kJ_mol": {"ωB97M-V": 97.7, "PW6B95-D3(BJ)": 122.5, "PBE0-D3(BJ)": 131.6, "r²SCAN-D4": 124.0, "range": "33.9 kJ/mol, 28% of their mean size", "signs": "agree"}, "of_which_zero_point_kJ_mol": -9.8, "entropy_at_298_K_J_mol_K": -133.9, "parting": ["N–O 1.59 Å, order 0.68"], "forming": ["Co–O 2.02 Å, order 0.60"], "charge_on_the_first_reactants_atoms_e": 0.43, "spin_on_them": -0.82, "structure_Å": "Co 0.00 0.00 0.00; C -1.17 -1.39 1.00; H -1.00 -2.47 0.91; H -1.10 -0.97 2.01; C -1.91 -0.74 0.00; H -2.16 -1.30 -0.91; C -1.96 0.67 -0.06; H -2.39 1.14 -0.94; H -1.96 1.26 0.86; C 0.61 1.45 -0.95; O 0.96 2.41 -1.44; C 1.54 -0.95 0.31; O 2.49 -1.50 0.60; N -1.14 1.15 3.13; N -0.08 1.44 2.88; O 0.71 1.09 1.55"}]}, {"whole_spin": "triplet", "tries": 699, "path": "The lowest found. A lower one may exist.", "stages": [{"saddle_between": "the reactants' complex and the products' complex, by descents on the potential, whose saddle is like this one", "imaginary_mode_cm-1": "681i", "enthalpy_over_the_free_reactants_at_298_K_kJ_mol": {"ωB97M-V": 87.4, "PW6B95-D3(BJ)": 113.3, "PBE0-D3(BJ)": 122.0, "r²SCAN-D4": 114.5, "range": "34.6 kJ/mol, 32% of their mean size", "signs": "agree"}, "of_which_zero_point_kJ_mol": -9.2, "entropy_at_298_K_J_mol_K": -128.0, "parting": ["N–O 1.58 Å, order 0.70"], "forming": ["Co–O 2.01 Å, order 0.60"], "charge_on_the_first_reactants_atoms_e": 0.42, "spin_on_them": 0.99, "structure_Å": "Co 0.00 0.00 0.00; C -1.91 0.78 0.26; H -1.70 1.35 1.17; H -2.44 1.30 -0.55; C -1.93 -0.63 0.28; H -2.35 -1.15 -0.59; C -1.09 -1.35 1.15; H -1.00 -2.43 1.01; H -0.82 -0.94 2.12; C 0.51 1.41 -1.06; O 0.79 2.33 -1.66; C 1.48 -1.09 -0.01; O 2.37 -1.78 0.06; N 2.67 1.42 0.96; N 1.95 1.50 1.82; O 0.49 0.91 1.73"}]}], "rates": {"whole_spin": "triplet", "°C": [100, 200, 300, 400], "log10_rate_constant_cm3_per_molecule_and_s": {"ωB97M-V": [-25.2, -22.5, -20.7, -19.4], "PW6B95-D3(BJ)": [-28.9, -25.4, -23.1, -21.4], "PBE0-D3(BJ)": [-30.1, -26.4, -23.9, -22.1], "r²SCAN-D4": [-29.0, -25.5, -23.2, -21.5], "range": [4.9, 3.9, 3.2, 2.7]}, "ωB97M-V_log10_chance_per_collision": [-15.8, -13.2, -11.4, -10.1], "ωB97M-V_limited_at_300_°C_by": "a saddle", "ωB97M-V_tunnelling_factor_at_the_highest_saddle": [1.4, 1.2, 1.1, 1.1]}, "doubts": ["N2O's saddles are easily missed. In 49 such reactions of carbonyls, half as many tries again raised three rates (6%) by two to six powers of ten, so a far faster path may exist.", "Some of these results are doubtful; see the notes after them."], "notes_on_the_results": {"doubts": ["CCSD(T) is unsure for Co(CH2CHCH2)(CO)2, whose T1 diagnostic is 0.052.", "CCSD(T) is unsure for CoO(CH2CHCH2)(CO)2, whose T1 diagnostic is 0.069.", "In ωB97X-D3(BJ) CoO(CH2CHCH2)(CO)2 has a singlet form at least 179 kJ/mol lower, in which a new C–O bond has formed, so it may not last.", "The singlet saddle mixes spins (⟨S²⟩ is 0.96 in ωB97M-V, for 0), so one determinant describes it poorly, and nothing was projected out.", "The rate is the triplet path's, which the reactants in their lowest spins can reach only by a change of spin. That crossing wasn't calculated, and can make it far slower.", "The singlet path, which the reactants enter with no crossing, gives a log10 rate constant of -22.0 at 300 °C in ωB97M-V, which is what would remain if they never crossed on the way in."]}, "run_times": ["search over shapes, conformers and spins, with the learned potential OrbMol-v2, 4 runs (2 to 14 atoms): 12 to 142 s each on 4 vCPUs (AMD EPYC, Intel Xeon).", "ωB97X-D3(BJ) relaxations and vibrations, and single points in four functionals, in PySCF (13 atoms): 1,079 s on 8 vCPUs (AMD EPYC).", "ωB97X-D3(BJ) relaxations and vibrations, and single points in four functionals, in PySCF, 2 runs (2 to 3 atoms): 9 to 39 s each on 4 vCPUs (AMD EPYC).", "ωB97X-D3(BJ) relaxations and vibrations, and single points in four functionals, in PySCF (14 atoms): 3,563 s on 16 vCPUs (Intel Xeon).", "search for a reaction's path, with the learned potential OrbMol-v2, 6 runs (16 atoms): 669 to 1,354 s each on 16 vCPUs (AMD EPYC).", "ωB97X-D3(BJ) saddle search and vibrations, and single points in four functionals, in PySCF, 2 runs (16 atoms): 2,487 to 9,996 s each on 8 vCPUs (AMD EPYC).", "ωB97X-V saddle search and vibrations, and single points in four functionals, in PySCF (16 atoms): 9,802 s on 32 vCPUs (AMD EPYC).", "CCSD(T) in a triple-zeta basis, and MP2 in that and a quadruple-zeta one, in PySCF (13 atoms): 3,425 s on 16 vCPUs (AMD EPYC).", "CCSD(T) in a triple-zeta basis, and MP2 in that and a quadruple-zeta one, in PySCF, 2 runs (2 to 3 atoms): 11 to 19 s each on 4 vCPUs (AMD EPYC).", "CCSD(T) in PySCF, with no result as it passed its time limit: 24,004 s on 32 vCPUs (Intel Xeon).", "CCSD(T) in a triple-zeta basis, and MP2 in that and a quadruple-zeta one, in PySCF (14 atoms): 18,813 s on 60 vCPUs (Intel Xeon)."]}